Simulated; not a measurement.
{"material": "Cc Cu₂SnS₃(010) on P2₁/c Ca₃WO₆(010)", "family": "junctions of semiconductors and insulators", "design": {"substrate": "Ca3WO6", "film": "Cu2SnS3", "fit": 1}, "method": "One abrupt interface between two stoichiometric slabs in vacuum, at 0 K, with the film strained to the substrate. Indices are on the axes of each space group's standard setting. Each crystal was relaxed beforehand in r²SCAN+rVV10 in VASP. The learned potential PET-MAD ranked its faces and endings, and with D3 chose the arrangement, and but for magnetic metals and some other magnets set the film's thinning and inner displacements and each slab's far face, which DFT holds as they are. r²SCAN+rVV10 in our DFT code (PAW, 480 eV, dipole correction) relaxed up to 6 Å on each side of the interface, and the same atoms of each slab alone, for up to three pairs of endings. The values are those of the pair with the highest work of separation less the cost of its two cuts, which is the potential's less what the bare slabs gain in DFT. Band edges are those of the unstrained bulk crystals in HSE06, plus any spin–orbit shift from r²SCAN in VASP, lined up by the atoms' potentials in each slab's middle, and followed to the interface along any field there.", "check_against_measurements": {"summary": "The valence offsets were compared with published measurements on 103 pairs, whatever face was measured, and the conduction offsets on 40, many of them derived from measured gaps. They were 0.91 and 0.93 eV off (root mean square). Half of the valence offsets were within 0.38 eV, but 19 missed by over 1 eV, and the worst by 3.9 eV. Sorted afterwards, those with a face that is said to be made neutral by a partly filled plane, or with a warning of a field, did no better than predicting no change, and those with a gap of over 6 eV were about 1.2 eV off. The work and the dipole are unchecked. About a fifth of the library was added after this comparison: most of its magnets, ordered alloys and semimetals, every crystal of over 24 atoms, and those with Pr, Nd or a noble gas.", "properties": {"valence offset": {"bar": "missed, with a mean error in a change of 0.92 eV, against a bar of 0.35 and 1.76 for predicting no change", "least_change_taken_as_resolved": "0.95 eV"}, "conduction offset": {"bar": "missed, with a mean error in a change of 0.70 eV, against a bar of 0.35 and 1.42 for predicting no change", "least_change_taken_as_resolved": "0.95 eV"}}}, "known_limit": "Our DFT code often warns that a k-mesh, which is shifted off Γ, lacks the crystal's symmetry. For 107 bulk crystals with that warning, the HSE06 gaps were within 0.1 eV of VASP's. Its effect on the slabs is untested.", "warnings": ["Nothing tests how far the two crystals would react in time, or whether this interface could be grown. Other faces, endings or oxygen contents can give very different values."], "caution": "Some of these results are doubtful; see the notes after them.", "substrate": {"formula": "Ca3WO6", "space_group": "P2_1/c", "lattice_lengths_A": [5.518, 5.811, 9.664], "face": "(010)", "cells_in_the_ending": 1, "outer_planes_before_relaxing": "O₂, CaO at 1.0 Å, CaW at 1.3 Å, CaO at 1.6 Å", "on_the_relaxed_bare_face": "each element's outermost atom lies at a depth of 0.0 Å for O, 0.7 Å for Ca and 1.2 Å for W", "hse06_gap_eV": 4.62, "r2scan_rvv10_gap_without_spin_orbit_coupling_eV": 3.63, "spin_orbit_coupling_included": true, "bare_ionisation_energy_eV": 7.36, "bare_electron_affinity_eV": 2.74}, "film": {"formula": "Cu2SnS3", "space_group": "Cc", "lattice_lengths_A": [6.613, 11.466, 6.634], "face": "(010)", "cells_in_the_ending": 1, "outer_planes_before_relaxing": "CuSnS₂, Cu₂S₂ at 1.9 Å", "on_the_relaxed_bare_face": "each element's outermost atom lies at a depth of 0.0 Å for S, 0.6 Å for Cu and 0.7 Å for Sn", "note": "The lattice lengths are the unstrained crystal's, and the bare levels the strained film's.", "hse06_gap_eV": 0.6, "r2scan_rvv10_gap_without_spin_orbit_coupling_eV": 0.04, "spin_orbit_coupling_included": true, "bare_ionisation_energy_eV": 5.59, "bare_electron_affinity_eV": 4.98}, "fit": "2 cells of Cu₂SnS₃(010) on 2 of Ca₃WO₆(010), with [101] along [101], in 87.9 Å² and 236 atoms; the film is strained by +4.3% and +1.9% in the plane and −2.3% along its normal", "values": {"valence_offset_eV": 3.22, "conduction_offset_eV": -0.8, "work_of_separation_J_per_m2": 1.17, "shortest_distance_across_A": 1.98, "interface_dipole_eV": 1.45, "alignment": "straddling (type I), with the lower conduction edge in Cu₂SnS₃ and the higher valence edge in Cu₂SnS₃"}, "standard_errors": {}, "definitions": {"valence_offset_eV": "The film's valence edge less the substrate's.", "conduction_offset_eV": "The film's conduction edge less the substrate's.", "work_of_separation_J_per_m2": "The energy to part the interface into two relaxed slabs, with the film still strained.", "shortest_distance_across_A": "The shortest distance between an atom of the substrate and one of the film.", "interface_dipole_eV": "How far joining raises the film's levels against the substrate's, from where a common vacuum level puts them."}, "search": ["the learned potential PET-MAD, with D3's dispersion, relaxed 64 placings of 4 pairs of endings, and has a work of separation of 1.24 J/m² for this one", "Ca₃WO₆ ends, before relaxing and in one cell of its face, in O₂, CaO at 1.0 Å, CaW at 1.3 Å, CaO at 1.6 Å", "Cu₂SnS₃ ends, before relaxing and in one cell of its face, in CuSnS₂, Cu₂S₂ at 1.9 Å"], "other_endings": ["in the same DFT with Ca₃WO₆ ending in O, O at 0.6 Å, CaO at 1.3 Å, CaW at 1.6 Å (the cut goes through a plane of O₂, and leaves it partly filled, with O) and Cu₂SnS₃ ending in CuS, CuSnS₂ at 2.0 Å (the cut goes through a plane of Cu₂S₂, and leaves it partly filled, with CuS), which ranks 0.13 J/m² behind: valence offset +2.50 eV, conduction offset −1.52 eV, dipole +0.89 eV and work of separation 1.06 J/m², with a bare ionisation energy of 7.42 eV for Ca₃WO₆, a bare ionisation energy of 5.81 eV for Cu₂SnS₃ and Sn–O nearest across (its joined cell's furthest atom, of S, moved 3.82 Å; less sure, for a rearranged joined cell)", "in the same DFT with Ca₃WO₆ ending in O, O at 0.6 Å, CaO at 1.3 Å, CaW at 1.6 Å (the cut goes through a plane of O₂, and leaves it partly filled, with O), which ranks 0.31 J/m² behind: valence offset +2.38 eV, conduction offset −1.63 eV, dipole +0.55 eV and work of separation 0.91 J/m², with a bare ionisation energy of 7.42 eV for Ca₃WO₆ and Sn–O nearest across (its joined cell's furthest atom, of Cu, moved 0.74 Å; less sure, for next to no gap in the joined cell)"], "bonding": "shortest distance across 1.98 Å (Cu–O, the film's atom first); contacts within 1.17 times their covalent radii and 0.7 Å of both atoms' shortest: Cu–O 1.1 per nm² at 1.98 Å, Sn–O 2.3 per nm² at 2.01–2.14 Å, S–Ca 6.8 per nm² at 2.82–3.26 Å", "structure": {"cell_A": [[-0.049, 7.967, 0.0], [-11.036, 0.0, 0.0], [0.0, 0.0, 56.0]], "symbols": "O O Ca O Ca W O Ca O O O O Ca O Ca W O Ca O O O O Ca O Ca W O Ca O O O O Ca O Ca W O Ca O O O O Ca O Ca W O Ca O O O O Ca O Ca W O Ca O O O O Ca O Ca W O Ca O O O O Ca O Ca W O Ca O O O O Ca O Ca W O Ca O O O O Ca O Ca W O Ca O O O O Ca O Ca W O Ca O O O O Ca O Ca W O Ca O O O O Ca O Ca W O Ca O O O O Ca O Ca W O Ca O O Cu S S Sn S Cu Cu S Sn S S Cu Cu S S Sn S Cu Cu S Sn S S Cu Cu S S Sn S Cu Cu S Sn S S Cu Cu S S Sn S Cu Cu S Sn S S Cu Cu S S Sn S Cu Cu S Sn S S Cu Cu S S Sn S Cu Cu S Sn S S Cu Cu S S Sn S Cu Cu S Sn S S Cu Cu S S Sn S Cu Cu S Sn S S Cu", "substrate_atoms": 140, "positions_from_the_learned_potential_A": [[-4.91, 3.94, 7.22], [-4.29, 0.2, 7.3], [-10.89, 5.95, 7.94], [-2.21, 1.77, 7.75], [-2.85, 3.96, 7.89], [-2.84, 0.15, 8.4], [-3.1, 6.21, 8.38], [-5.52, 2.08, 8.21], [-1.1, 7.69, 8.93], [-1.0, 4.57, 9.49], [-3.58, 0.57, 9.98], [-3.91, 3.69, 10.01], [-2.7, 5.79, 10.73], [-0.62, 2.21, 10.63], [-5.59, 0.04, 11.02], [-11.04, 3.99, 10.98], [-4.94, 5.82, 11.3], [-2.81, 2.2, 11.45], [-1.57, 4.34, 12.09], [-1.89, 7.4, 12.33], [-4.62, 3.42, 12.63], [-4.33, 0.4, 12.92], [-0.13, 6.02, 13.58], [-2.13, 1.79, 13.62], [-2.78, 3.98, 13.93], [-2.76, 0.0, 13.93], [-3.44, 6.17, 14.24], [-5.44, 1.94, 14.28], [-1.24, 7.56, 14.95], [-0.95, 4.55, 15.23], [-3.68, 0.57, 15.54], [-3.97, 3.58, 15.82], [-2.7, 5.93, 16.49], [-0.65, 2.19, 16.53], [-5.52, 0.0, 16.84], [-0.02, 3.98, 16.84], [-4.91, 5.78, 17.15], [-2.86, 2.04, 17.19], [-1.6, 4.39, 17.85], [-1.89, 7.4, 18.14], [-4.62, 3.42, 18.44], [-4.33, 0.4, 18.73], [-0.13, 6.02, 19.4], [-2.13, 1.79, 19.43], [-2.78, 3.98, 19.74], [-2.76, 0.0, 19.74], [-3.44, 6.17, 20.05], [-5.44, 1.94, 20.09], [-1.24, 7.56, 20.76], [-0.95, 4.55, 21.05], [-3.68, 0.63, 21.33], [-3.99, 3.65, 21.6], [-2.78, 5.76, 22.27], [-0.56, 2.17, 22.4], [-5.48, 7.95, 22.6], [-0.05, 4.01, 22.7], [-4.99, 5.79, 22.99], [-2.81, 2.21, 22.91], [-1.64, 4.29, 23.68], [-2.07, 7.61, 23.53], [-4.57, 3.44, 24.19], [-4.59, 0.16, 24.85], [-0.14, 5.8, 25.41], [-2.54, 1.74, 25.21], [-3.1, 3.84, 25.99], [-2.8, 7.78, 25.17], [-3.23, 6.01, 25.41], [-5.73, 2.03, 25.6], [-1.37, 7.69, 26.31], [-0.97, 3.98, 26.61], [-10.43, 3.94, 7.22], [-9.81, 0.2, 7.3], [-5.37, 5.95, 7.94], [-7.72, 1.77, 7.75], [-8.37, 3.96, 7.89], [-8.35, 0.15, 8.4], [-8.62, 6.21, 8.38], [-11.04, 2.08, 8.21], [-6.62, 7.69, 8.93], [-6.52, 4.57, 9.49], [-9.1, 0.57, 9.98], [-9.43, 3.69, 10.01], [-8.22, 5.79, 10.73], [-6.13, 2.21, 10.63], [-0.07, 0.04, 11.02], [-5.52, 3.99, 10.98], [-10.46, 5.82, 11.3], [-8.33, 2.2, 11.45], [-7.08, 4.34, 12.09], [-7.41, 7.4, 12.33], [-10.14, 3.42, 12.63], [-9.85, 0.4, 12.92], [-5.65, 6.02, 13.58], [-7.65, 1.79, 13.62], [-8.3, 3.98, 13.93], [-8.28, 0.0, 13.93], [-8.95, 6.17, 14.24], [-10.96, 1.94, 14.28], [-6.75, 7.56, 14.95], [-6.46, 4.55, 15.23], [-9.2, 0.57, 15.54], [-9.49, 3.58, 15.82], [-8.22, 5.93, 16.49], [-6.17, 2.19, 16.53], [0.0, 0.0, 16.84], [-5.54, 3.98, 16.84], [-10.43, 5.78, 17.15], [-8.38, 2.04, 17.19], [-7.12, 4.39, 17.85], [-7.41, 7.4, 18.14], [-10.14, 3.42, 18.44], [-9.85, 0.4, 18.73], [-5.65, 6.02, 19.4], [-7.65, 1.79, 19.43], [-8.3, 3.98, 19.74], [-8.28, 0.0, 19.74], [-8.95, 6.17, 20.05], [-10.96, 1.94, 20.09], [-6.75, 7.56, 20.76], [-6.46, 4.55, 21.05], [-9.18, 0.61, 21.36], [-9.48, 3.69, 21.65], [-8.28, 5.79, 22.26], [-6.14, 2.15, 22.39], [-11.02, 7.93, 22.58], [-5.58, 3.99, 22.66], [-10.5, 5.8, 23.05], [-8.37, 2.22, 22.95], [-7.16, 4.29, 23.67], [-7.46, 7.48, 23.71], [-10.13, 3.45, 24.29], [-10.01, 0.25, 24.74], [-5.6, 5.85, 25.31], [-7.95, 1.72, 25.24], [-8.39, 3.88, 25.99], [-8.33, 7.8, 25.24], [-8.83, 6.07, 25.57], [-0.3, 1.95, 25.65], [-6.95, 7.68, 26.57], [-6.28, 4.03, 26.39], [-8.33, 5.86, 48.14], [-7.32, 3.94, 48.74], [-7.34, 7.77, 48.78], [-8.28, 1.85, 48.04], [-4.71, 1.9, 46.93], [-0.44, 7.86, 46.9], [-0.49, 3.92, 46.88], [-10.3, 1.92, 46.74], [-8.7, 5.98, 45.08], [-7.37, 3.8, 45.02], [-7.27, 0.02, 44.94], [-8.71, 1.84, 45.05], [-0.41, 3.84, 43.11], [-10.02, 2.01, 43.07], [-4.57, 1.81, 43.01], [-0.41, 7.96, 42.99], [-7.45, 7.88, 41.34], [-8.6, 1.9, 41.25], [-3.08, 1.9, 41.19], [-7.42, 3.9, 41.11], [-5.93, 7.96, 39.47], [-10.09, 1.8, 39.44], [-4.5, 2.01, 39.37], [-5.93, 3.84, 39.33], [-8.7, 5.84, 37.51], [-7.27, 4.0, 37.47], [-7.36, 7.78, 37.4], [-8.65, 1.99, 37.38], [-4.65, 1.9, 35.74], [-0.36, 7.88, 35.65], [-0.34, 3.89, 35.59], [-10.16, 1.91, 35.51], [-8.67, 5.97, 33.87], [-7.34, 3.79, 33.84], [-7.25, 0.02, 33.77], [-8.68, 1.85, 33.73], [-0.43, 3.83, 31.9], [-10.03, 2.02, 31.87], [-4.57, 1.8, 31.81], [-0.36, 0.01, 31.76], [-7.47, 7.89, 30.18], [-8.61, 1.9, 30.07], [-3.1, 1.87, 29.97], [-7.44, 3.88, 29.94], [-5.9, 7.8, 28.39], [-9.95, 1.91, 28.13], [-4.58, 1.91, 28.19], [-5.94, 3.95, 28.31], [-2.78, 1.87, 48.14], [-1.82, 7.92, 48.74], [-1.8, 3.79, 48.78], [-2.79, 5.84, 48.04], [-10.25, 5.88, 46.93], [-5.94, 3.88, 46.9], [-6.04, 7.9, 46.88], [-4.81, 5.9, 46.74], [-3.16, 2.0, 45.08], [-1.87, 7.78, 45.02], [-1.77, 4.0, 44.94], [-3.22, 5.83, 45.05], [-5.95, 7.83, 43.11], [-4.53, 5.99, 43.07], [-10.11, 5.79, 43.01], [-5.9, 3.98, 42.99], [-1.9, 3.9, 41.34], [-3.11, 5.89, 41.25], [-8.63, 5.88, 41.19], [-1.92, 7.88, 41.11], [-0.39, 3.98, 39.47], [-4.59, 5.79, 39.44], [-10.04, 5.99, 39.37], [-0.44, 7.82, 39.33], [-3.16, 1.85, 37.51], [-1.73, 0.02, 37.47], [-1.82, 3.8, 37.4], [-3.16, 5.97, 37.38], [-10.19, 5.89, 35.74], [-5.85, 3.9, 35.65], [-5.88, 7.88, 35.59], [-4.67, 5.89, 35.51], [-3.13, 1.99, 33.87], [-1.84, 7.78, 33.84], [-1.75, 4.0, 33.77], [-3.19, 5.83, 33.73], [-5.94, 7.82, 31.92], [-4.52, 6.01, 31.9], [-10.13, 5.78, 31.83], [-5.89, 3.99, 31.78], [-1.99, 3.89, 30.15], [-3.12, 5.93, 30.08], [-8.57, 5.87, 30.08], [-1.93, 7.88, 29.88], [-0.28, 3.94, 28.49], [-4.55, 5.84, 28.27], [-10.01, 5.95, 28.29], [-0.15, 7.91, 28.46]], "relaxed_positions_A": [[-4.91, 3.94, 7.22], [-4.29, 0.2, 7.3], [-10.89, 5.95, 7.94], [-2.21, 1.77, 7.75], [-2.85, 3.96, 7.89], [-2.84, 0.15, 8.4], [-3.1, 6.21, 8.38], [-5.52, 2.08, 8.21], [-1.1, 7.69, 8.93], [-1.0, 4.57, 9.49], [-3.58, 0.57, 9.98], [-3.91, 3.69, 10.01], [-2.7, 5.79, 10.73], [-0.62, 2.21, 10.63], [-5.59, 0.04, 11.02], [-11.04, 3.99, 10.98], [-4.94, 5.82, 11.3], [-2.81, 2.2, 11.45], [-1.57, 4.34, 12.09], [-1.89, 7.4, 12.33], [-4.62, 3.42, 12.63], [-4.33, 0.4, 12.92], [-0.13, 6.02, 13.58], [-2.13, 1.79, 13.62], [-2.78, 3.98, 13.93], [-2.76, 0.0, 13.93], [-3.44, 6.17, 14.24], [-5.44, 1.94, 14.28], [-1.24, 7.56, 14.95], [-0.95, 4.55, 15.23], [-3.68, 0.57, 15.54], [-3.97, 3.58, 15.82], [-2.7, 5.93, 16.49], [-0.65, 2.19, 16.53], [-5.52, 0.0, 16.84], [-0.02, 3.98, 16.84], [-4.91, 5.78, 17.15], [-2.86, 2.04, 17.19], [-1.6, 4.39, 17.85], [-1.89, 7.4, 18.14], [-4.62, 3.42, 18.44], [-4.33, 0.4, 18.73], [-0.13, 6.02, 19.4], [-2.13, 1.79, 19.43], [-2.78, 3.98, 19.74], [-2.76, 0.0, 19.74], [-3.44, 6.17, 20.05], [-5.44, 1.94, 20.09], [-1.24, 7.56, 20.76], [-0.95, 4.55, 21.05], [-3.69, 0.62, 21.32], [-3.99, 3.64, 21.59], [-2.77, 5.76, 22.28], [-0.56, 2.16, 22.38], [-5.49, 7.94, 22.62], [-0.04, 4.0, 22.71], [-4.99, 5.78, 22.98], [-2.81, 2.2, 22.92], [-1.64, 4.27, 23.67], [-2.07, 7.62, 23.54], [-4.57, 3.42, 24.18], [-4.6, 0.15, 24.84], [-0.12, 5.81, 25.45], [-2.53, 1.73, 25.2], [-3.1, 3.84, 26.0], [-2.81, 7.78, 25.17], [-3.24, 6.0, 25.38], [-5.74, 2.01, 25.63], [-1.38, 7.68, 26.32], [-0.97, 3.97, 26.62], [-10.43, 3.94, 7.22], [-9.81, 0.2, 7.3], [-5.37, 5.95, 7.94], [-7.72, 1.77, 7.75], [-8.37, 3.96, 7.89], [-8.35, 0.15, 8.4], [-8.62, 6.21, 8.38], [-11.04, 2.08, 8.21], [-6.62, 7.69, 8.93], [-6.52, 4.57, 9.49], [-9.1, 0.57, 9.98], [-9.43, 3.69, 10.01], [-8.22, 5.79, 10.73], [-6.13, 2.21, 10.63], [-0.07, 0.04, 11.02], [-5.52, 3.99, 10.98], [-10.46, 5.82, 11.3], [-8.33, 2.2, 11.45], [-7.08, 4.34, 12.09], [-7.41, 7.4, 12.33], [-10.14, 3.42, 12.63], [-9.85, 0.4, 12.92], [-5.65, 6.02, 13.58], [-7.65, 1.79, 13.62], [-8.3, 3.98, 13.93], [-8.28, 0.0, 13.93], [-8.95, 6.17, 14.24], [-10.96, 1.94, 14.28], [-6.75, 7.56, 14.95], [-6.46, 4.55, 15.23], [-9.2, 0.57, 15.54], [-9.49, 3.58, 15.82], [-8.22, 5.93, 16.49], [-6.17, 2.19, 16.53], [0.0, 0.0, 16.84], [-5.54, 3.98, 16.84], [-10.43, 5.78, 17.15], [-8.38, 2.04, 17.19], [-7.12, 4.39, 17.85], [-7.41, 7.4, 18.14], [-10.14, 3.42, 18.44], [-9.85, 0.4, 18.73], [-5.65, 6.02, 19.4], [-7.65, 1.79, 19.43], [-8.3, 3.98, 19.74], [-8.28, 0.0, 19.74], [-8.95, 6.17, 20.05], [-10.96, 1.94, 20.09], [-6.75, 7.56, 20.76], [-6.46, 4.55, 21.05], [-9.19, 0.61, 21.34], [-9.48, 3.68, 21.65], [-8.27, 5.78, 22.27], [-6.14, 2.15, 22.37], [-11.02, 7.93, 22.6], [-5.57, 3.98, 22.67], [-10.5, 5.79, 23.05], [-8.35, 2.22, 22.96], [-7.16, 4.27, 23.65], [-7.47, 7.5, 23.7], [-10.14, 3.44, 24.28], [-10.03, 0.22, 24.77], [-5.62, 5.85, 25.33], [-7.95, 1.71, 25.22], [-8.4, 3.86, 26.03], [-8.33, 7.8, 25.25], [-8.8, 6.05, 25.52], [-0.31, 1.93, 25.67], [-6.96, 7.69, 26.58], [-6.28, 4.02, 26.36], [-8.32, 5.87, 48.15], [-7.31, 3.95, 48.75], [-7.33, 7.78, 48.79], [-8.27, 1.86, 48.05], [-4.7, 1.91, 46.93], [-0.43, 7.87, 46.91], [-0.48, 3.93, 46.88], [-10.29, 1.93, 46.74], [-8.69, 5.99, 45.08], [-7.36, 3.81, 45.03], [-7.26, 0.03, 44.95], [-8.7, 1.85, 45.06], [-0.4, 3.85, 43.12], [-10.01, 2.02, 43.08], [-4.55, 1.82, 43.01], [-0.4, 7.97, 42.99], [-7.44, 7.89, 41.35], [-8.59, 1.91, 41.26], [-3.07, 1.91, 41.2], [-7.41, 3.91, 41.12], [-5.92, 7.97, 39.48], [-10.07, 1.81, 39.45], [-4.49, 2.02, 39.38], [-5.92, 3.85, 39.34], [-8.69, 5.85, 37.51], [-7.26, 4.01, 37.48], [-7.35, 7.79, 37.41], [-8.64, 2.0, 37.39], [-4.64, 1.91, 35.74], [-0.35, 7.89, 35.66], [-0.33, 3.9, 35.6], [-10.15, 1.92, 35.51], [-8.66, 5.98, 33.87], [-7.33, 3.8, 33.85], [-7.24, 0.03, 33.78], [-8.67, 1.86, 33.74], [-0.4, 3.85, 31.9], [-10.0, 2.04, 31.87], [-4.56, 1.81, 31.81], [-0.34, 0.02, 31.79], [-7.47, 7.89, 30.18], [-8.59, 1.9, 30.07], [-3.08, 1.85, 29.98], [-7.42, 3.88, 29.92], [-5.87, 7.79, 28.42], [-9.93, 1.9, 28.11], [-4.55, 1.91, 28.18], [-5.89, 3.94, 28.29], [-2.77, 1.88, 48.15], [-1.81, 7.93, 48.75], [-1.79, 3.8, 48.79], [-2.78, 5.85, 48.05], [-10.24, 5.89, 46.93], [-5.93, 3.89, 46.91], [-6.03, 7.91, 46.88], [-4.8, 5.91, 46.74], [-3.14, 2.01, 45.08], [-1.86, 7.79, 45.03], [-1.76, 4.01, 44.95], [-3.2, 5.84, 45.06], [-5.94, 7.84, 43.12], [-4.51, 6.0, 43.08], [-10.1, 5.8, 43.01], [-5.89, 3.99, 42.99], [-1.89, 3.91, 41.35], [-3.1, 5.9, 41.26], [-8.62, 5.89, 41.2], [-1.91, 7.89, 41.12], [-0.37, 3.99, 39.48], [-4.58, 5.8, 39.45], [-10.03, 6.0, 39.38], [-0.43, 7.83, 39.34], [-3.15, 1.86, 37.51], [-1.72, 0.03, 37.48], [-1.81, 3.81, 37.41], [-3.14, 5.98, 37.39], [-10.18, 5.9, 35.74], [-5.84, 3.91, 35.66], [-5.87, 7.89, 35.6], [-4.66, 5.9, 35.51], [-3.12, 2.0, 33.87], [-1.83, 7.79, 33.85], [-1.74, 4.01, 33.78], [-3.18, 5.84, 33.74], [-5.92, 7.84, 31.93], [-4.5, 6.02, 31.88], [-10.12, 5.79, 31.83], [-5.88, 4.0, 31.78], [-1.98, 3.88, 30.15], [-3.08, 5.92, 30.06], [-8.57, 5.87, 30.09], [-1.88, 7.88, 29.88], [-0.27, 3.93, 28.5], [-4.51, 5.84, 28.23], [-9.99, 5.93, 28.25], [-0.12, 7.9, 28.42]], "largest_force_eV_per_A": 0.016}, "notes_on_the_results": {"warnings": ["r²SCAN all but closes Cu₂SnS₃'s gap, so its edges are less sure."]}, "run_times": ["structure search with the learned potential PET-MAD and D3 (236 atoms): 975 s on 16 vCPUs (AMD EPYC).", "r²SCAN+rVV10 potentials and edges of a bulk crystal in our DFT code, 2 runs (12 to 20 atoms): 10 to 27 s each on 16 vCPUs (Intel Xeon).", "HSE06 band edges of a bulk crystal in our DFT code (20 atoms): 14 s on 60 vCPUs (Intel Xeon).", "HSE06 band edges of a bulk crystal in our DFT code (12 atoms): 27 s on 16 vCPUs (AMD EPYC).", "r²SCAN+rVV10 relaxation of a slab in our DFT code, 7 runs (96 to 236 atoms): 107 to 2,549 s each on 16 vCPUs (AMD EPYC, Intel Xeon).", "r²SCAN+rVV10 single point of a slab in our DFT code, 7 runs (96 to 236 atoms): 89 to 1,065 s each on 16 vCPUs (AMD EPYC, Intel Xeon)."]}